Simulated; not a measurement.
{"series": "Zn clusters on monolayer MoS₂", "what_changes": "the number of atoms", "about": "These values are gathered from the members' own records, and the series may have further members that aren't given here. A pair of members is compared in the methods that have both. The methods disagree on it if two put it in opposite orders, each by more than any stated margin, and it's otherwise too close to tell if one is within that margin. Signs are counted likewise. A percentage is null where the mean size is within the margin. Agreement between methods doesn't show that they're right.", "quantities": [{"quantity": "binding of the last atom, against a lone adatom, in eV", "methods_and_checks": ["Slab DFT in our DFT code, on the lowest flat and heaped clusters that a search with learned potentials and DFT found. Each semilocal method relaxed those, and any hybrid's or VASP's values are single points. A positive binding is a gain. One that breaks or much stretches a bond of the slab counts as reacted, and is used only where no other was found, or where most clusters react. A cluster is heaped if an atom sits on top of others, or stands over 1.2 Å above one and clearly further from the slab, so an upright one counts. Any other is called flat, and can be tilted, puckered or even three-dimensional. Either may be a saddle. This method missed our own marks against measurements. In r²SCAN+rVV10, dimers' binding on metals had a median error of 47% (0.09 eV; always guessing the measured median gives 34%), too strong in 6 of 14, with the right sign in 10 of 11 changes over 0.1 eV. Lone atoms' binding, nearly all on metals, had a median error of 26% (0.53 eV; always guessing the measured median gives 15%), too strong in 21 of 26, with the right sign in 48 of 62 changes over 0.1 eV. Whether the flat cluster of six is the lower gave the observed wetting in 50 of 59 pairs, and wrongly said 'wets' in 9 and 'does not wet' in 0, while guessing that metals alone are wetted gets 50. No nitride, silica or passivated face was among these. The search can miss a form's lowest cluster, and the slab, its mesh or a sheet's cell can be too small. A search of twice the effort from another seed, on 25 random pairs whose surface mostly stays intact, ended over 0.1 eV lower for 8 of 129 structures and as much higher for 1 (by at most 1.2 eV, or 11% of that one's binding against free atoms). It found 6 forms that the first hadn't, and missed 3. With a denser mesh (and a metal one layer thicker) or a wider sheet, the binding per atom of 12 clusters of four against free atoms moved by at most 0.09 eV (2%). Heaped less flat moved by at most 0.11 eV (10% of its mean size), but for one case whose new search missed the lowest heap, by 2.0 eV."], "members": [{"member": "2 atoms", "r²SCAN+rVV10": 0.25, "PBEsol": 0.29, "rev-vdW-DF2": 0.11, "HSE06+D3(BJ)": -0.11}, {"member": "3 atoms", "note": "Its heaped form is an upright chain, and not a compact mound.", "r²SCAN+rVV10": 0.6, "PBEsol": 0.62, "rev-vdW-DF2": 0.32}, {"member": "4 atoms", "r²SCAN+rVV10": 0.43, "PBEsol": 0.44, "rev-vdW-DF2": 0.19}, {"member": "5 atoms", "note": "Its own record lists doubts.", "r²SCAN+rVV10": 0.56, "PBEsol": 0.55, "rev-vdW-DF2": 0.29}, {"member": "6 atoms", "note": "Its own record lists doubts.", "r²SCAN+rVV10": 0.77, "PBEsol": 0.75, "rev-vdW-DF2": 0.46}], "agreement": {"margin": 0.05, "all methods": {"on_each_member's_sign": {"agree": 4, "disagree": 1}, "on_each_pair's_order": {"agree": 9, "disagree": 0, "too_close_to_tell": 1}}, "PBEsol against r²SCAN+rVV10": {"on_each_member's_sign": {"agree": 5, "disagree": 0}, "on_each_pair's_order": {"agree": 9, "disagree": 0, "too_close_to_tell": 1}, "mean_difference": 0.008, "mean_absolute_difference_as_percent_of_the_mean_size": 3.8, "mean_absolute_difference_in_changes_between_members_as_percent_of_their_mean_size": 12.4}, "rev-vdW-DF2 against r²SCAN+rVV10": {"on_each_member's_sign": {"agree": 5, "disagree": 0}, "on_each_pair's_order": {"agree": 9, "disagree": 0, "too_close_to_tell": 1}, "mean_difference": -0.248, "mean_absolute_difference_as_percent_of_the_mean_size": 47.5, "mean_absolute_difference_in_changes_between_members_as_percent_of_their_mean_size": 31.4}}}, {"quantity": "energy per atom over the bulk metal, in eV", "methods_and_checks": ["Slab DFT in our DFT code, on the lowest flat and heaped clusters that a search with learned potentials and DFT found. Each semilocal method relaxed those, and any hybrid's or VASP's values are single points. A positive binding is a gain. One that breaks or much stretches a bond of the slab counts as reacted, and is used only where no other was found, or where most clusters react. A cluster is heaped if an atom sits on top of others, or stands over 1.2 Å above one and clearly further from the slab, so an upright one counts. Any other is called flat, and can be tilted, puckered or even three-dimensional. Either may be a saddle. This method missed our own marks against measurements. In r²SCAN+rVV10, dimers' binding on metals had a median error of 47% (0.09 eV; always guessing the measured median gives 34%), too strong in 6 of 14, with the right sign in 10 of 11 changes over 0.1 eV. Lone atoms' binding, nearly all on metals, had a median error of 26% (0.53 eV; always guessing the measured median gives 15%), too strong in 21 of 26, with the right sign in 48 of 62 changes over 0.1 eV. Whether the flat cluster of six is the lower gave the observed wetting in 50 of 59 pairs, and wrongly said 'wets' in 9 and 'does not wet' in 0, while guessing that metals alone are wetted gets 50. No nitride, silica or passivated face was among these. The search can miss a form's lowest cluster, and the slab, its mesh or a sheet's cell can be too small. A search of twice the effort from another seed, on 25 random pairs whose surface mostly stays intact, ended over 0.1 eV lower for 8 of 129 structures and as much higher for 1 (by at most 1.2 eV, or 11% of that one's binding against free atoms). It found 6 forms that the first hadn't, and missed 3. With a denser mesh (and a metal one layer thicker) or a wider sheet, the binding per atom of 12 clusters of four against free atoms moved by at most 0.09 eV (2%). Heaped less flat moved by at most 0.11 eV (10% of its mean size), but for one case whose new search missed the lowest heap, by 2.0 eV."], "members": [{"member": "2 atoms", "r²SCAN+rVV10": 1.37, "PBEsol": 1.28, "rev-vdW-DF2": 0.89}, {"member": "3 atoms", "note": "Its heaped form is an upright chain, and not a compact mound.", "r²SCAN+rVV10": 1.21, "PBEsol": 1.12, "rev-vdW-DF2": 0.8}, {"member": "4 atoms", "r²SCAN+rVV10": 1.17, "PBEsol": 1.09, "rev-vdW-DF2": 0.79}, {"member": "5 atoms", "note": "Its own record lists doubts.", "r²SCAN+rVV10": 1.13, "PBEsol": 1.05, "rev-vdW-DF2": 0.77}, {"member": "6 atoms", "note": "Its own record lists doubts.", "r²SCAN+rVV10": 1.06, "PBEsol": 0.98, "rev-vdW-DF2": 0.72}], "agreement": {"margin": 0.04, "all methods": {"on_each_member's_sign": {"agree": 5, "disagree": 0}, "on_each_pair's_order": {"agree": 7, "disagree": 0, "too_close_to_tell": 3}}, "PBEsol against r²SCAN+rVV10": {"on_each_member's_sign": {"agree": 5, "disagree": 0}, "on_each_pair's_order": {"agree": 8, "disagree": 0, "too_close_to_tell": 2}, "mean_difference": -0.084, "mean_absolute_difference_as_percent_of_the_mean_size": 7.1, "mean_absolute_difference_in_changes_between_members_as_percent_of_their_mean_size": 4.3}, "rev-vdW-DF2 against r²SCAN+rVV10": {"on_each_member's_sign": {"agree": 5, "disagree": 0}, "on_each_pair's_order": {"agree": 7, "disagree": 0, "too_close_to_tell": 3}, "mean_difference": -0.394, "mean_absolute_difference_as_percent_of_the_mean_size": 33.2, "mean_absolute_difference_in_changes_between_members_as_percent_of_their_mean_size": 47.1}}}, {"quantity": "heaped less flat, for the whole cluster (positive if flat is lower), in eV", "methods_and_checks": ["Slab DFT in our DFT code, on the lowest flat and heaped clusters that a search with learned potentials and DFT found. Each semilocal method relaxed those, and any hybrid's or VASP's values are single points. A positive binding is a gain. One that breaks or much stretches a bond of the slab counts as reacted, and is used only where no other was found, or where most clusters react. A cluster is heaped if an atom sits on top of others, or stands over 1.2 Å above one and clearly further from the slab, so an upright one counts. Any other is called flat, and can be tilted, puckered or even three-dimensional. Either may be a saddle. This method missed our own marks against measurements. In r²SCAN+rVV10, dimers' binding on metals had a median error of 47% (0.09 eV; always guessing the measured median gives 34%), too strong in 6 of 14, with the right sign in 10 of 11 changes over 0.1 eV. Lone atoms' binding, nearly all on metals, had a median error of 26% (0.53 eV; always guessing the measured median gives 15%), too strong in 21 of 26, with the right sign in 48 of 62 changes over 0.1 eV. Whether the flat cluster of six is the lower gave the observed wetting in 50 of 59 pairs, and wrongly said 'wets' in 9 and 'does not wet' in 0, while guessing that metals alone are wetted gets 50. No nitride, silica or passivated face was among these. The search can miss a form's lowest cluster, and the slab, its mesh or a sheet's cell can be too small. A search of twice the effort from another seed, on 25 random pairs whose surface mostly stays intact, ended over 0.1 eV lower for 8 of 129 structures and as much higher for 1 (by at most 1.2 eV, or 11% of that one's binding against free atoms). It found 6 forms that the first hadn't, and missed 3. With a denser mesh (and a metal one layer thicker) or a wider sheet, the binding per atom of 12 clusters of four against free atoms moved by at most 0.09 eV (2%). Heaped less flat moved by at most 0.11 eV (10% of its mean size), but for one case whose new search missed the lowest heap, by 2.0 eV."], "members": [{"member": "3 atoms", "note": "Its heaped form is an upright chain, and not a compact mound.", "r²SCAN+rVV10": 0.69, "PBEsol": 0.64, "rev-vdW-DF2": 0.33}, {"member": "4 atoms", "r²SCAN+rVV10": -0.09, "PBEsol": -0.11, "rev-vdW-DF2": -0.03, "HSE06+D3(BJ)": 0.06}, {"member": "5 atoms", "note": "Its own record lists doubts.", "r²SCAN+rVV10": 0.12, "PBEsol": 0.14, "rev-vdW-DF2": 0.12}, {"member": "6 atoms", "note": "Its own record lists doubts.", "r²SCAN+rVV10": 0.33, "PBEsol": 0.31, "rev-vdW-DF2": 0.25, "HSE06+D3(BJ)": 0.42}], "agreement": {"margin": 0.05, "all methods": {"on_each_member's_sign": {"agree": 3, "disagree": 1}, "on_each_pair's_order": {"agree": 6, "disagree": 0}}, "PBEsol against r²SCAN+rVV10": {"on_each_member's_sign": {"agree": 4, "disagree": 0}, "on_each_pair's_order": {"agree": 6, "disagree": 0}, "mean_difference": -0.0175, "mean_absolute_difference_as_percent_of_the_mean_size": 8.9, "mean_absolute_difference_in_changes_between_members_as_percent_of_their_mean_size": 8.2}, "rev-vdW-DF2 against r²SCAN+rVV10": {"on_each_member's_sign": {"agree": 3, "disagree": 0, "too_close_to_tell": 1}, "on_each_pair's_order": {"agree": 6, "disagree": 0}, "mean_difference": -0.095, "mean_absolute_difference_as_percent_of_the_mean_size": 40.7, "mean_absolute_difference_in_changes_between_members_as_percent_of_their_mean_size": 52.5}, "HSE06+D3(BJ) against r²SCAN+rVV10": {"on_each_member's_sign": {"agree": 1, "disagree": 1}, "on_each_pair's_order": {"agree": 1, "disagree": 0}, "mean_difference": 0.12, "mean_absolute_difference_as_percent_of_the_mean_size": 57.1, "mean_absolute_difference_in_changes_between_members_as_percent_of_their_mean_size": 14.3}}}]}